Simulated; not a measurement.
{"formula": "BaPdO3", "space_group": "P6_3cm", "property": "lattice thermal conductivity", "of": {"temperature_K": 300}, "method": {"name": "the phonons' Boltzmann equation with three-phonon, four-phonon and isotope scattering, and wave-like tunnelling between branches, on forces from r²SCAN", "program": "The DFT code, phono3py 4.13 and FourPhonon 1.3, with our own scripts for the force constants and the isotopes' scattering", "known_error": "In our test of r²SCAN near 300 K on 44 crystals that are bonded in three dimensions, it lay typically 13% above single crystals' measured values and 50% above polycrystals', and one in ten was off by a factor of 2. Our tests used an earlier version of our scripts."}, "notes": ["The conductivity is a mean over directions, for the perfect lattice as it is at 0 K, whether or not that survives to this temperature.", "The force constants were fitted to the forces in 48 randomly displaced supercells, with Born charges found by perturbation theory with r²SCAN.", "The strongest bonds set the cubic forces' share, which says little of a loosely held atom.", "The carriers' medians are weighted by the heat that each mode carries, and that of the free path needn't be the product of the other two. These medians follow whichever modes still carry the heat, so more scattering can raise them.", "The carriers' speed along a direction is only its part that way, and the figures that name no direction are of the mean.", "Branches are counted from the lowest at each wavevector.", "The phonons' mesh has 175 wavevectors, and a listed mode's share of the heat is that of all its equivalent wavevectors together. The modes nearest Γ also stand for the longer waves that the mesh misses, so their shares, and those of the lowest frequencies, depend on the mesh.", "Tunnelling between branches is in the conductivity, and is left out of the shares of the heat and of the medians.", "The crystal is taken as perfectly ordered, and any mixing of its elements on one kind of site, as in a solid solution, would usually lower the conductivity, and greatly if their masses differ widely.", "An element's sites are numbered in the order in which the structure lists them.", "Wavevectors q are in the reciprocal axes of the conventional cell.", "The remaining notes are on the crystal's structure and ground state.", "In our tests on compounds of Rh, Ir, Pd, Pt or Au with oxygen or a halogen, the gap in r²SCAN was typically 30 to 50% narrower than HSE06's, which may itself be too wide."], "values": {"conductivity_W_per_m_K": 11, "conductivity_by_axis_W_per_m_K": {"a": 2.3, "b": 2.3, "c": 28}, "isotopically_pure_conductivity_W_per_m_K": 11, "conductivity_in_100_nm_grains_W_per_m_K": 8.7, "conductivity_by_axis_within_one_100_nm_grain_W_per_m_K": {"a": 1.6, "b": 1.6, "c": 23}, "frequency_below_which_heat_is_carried_in_100_nm_grains_cm-1": {"50%": 206, "90%": 339}, "percent_of_heat_by_the_lowest_three_branches_in_100_nm_grains": 10, "lattice_thermal_diffusivity_mm2_per_s": 5.0, "isochoric_heat_capacity_MJ_per_m3_K": 2.19, "heat_carriers": {"median_free_path_nm": null, "median_speed_km_per_s": 4.9, "median_lifetime_ps": null, "percent_of_heat_capacity_that_carries_half_the_heat": null}, "heat_carriers_along_the_best_direction": {"median_speed_km_per_s": 5.8, "median_lifetime_ps": null, "percent_of_heat_capacity_that_carries_half_the_heat": null}, "heat_carriers_along_the_worst_direction": {"median_speed_km_per_s": 1.7, "median_lifetime_ps": null, "percent_of_heat_capacity_that_carries_half_the_heat": null}, "frequency_below_which_heat_is_carried_cm-1": {"50%": 204, "90%": 329}, "percent_of_heat_by_frequency_cm-1": {"0 to 50": 11, "50 to 100": 13, "100 to 150": 6, "150 to 200": 19, "200 to 250": 15, "250 to 300": 20, "300 to 350": 9, "350 to 400": 4, "over 400": 3}, "percent_of_heat_by_branch": {"1": 4, "2": 5, "3": 4, "4": 0, "5": 0, "6": 1, "7 to 90": 86}, "modes_that_carry_the_most_heat": [{"branch": 3, "at": "q = (1/5, 0, 0)", "equivalent_wavevectors": 6, "frequency_cm-1": 33, "speed_km_per_s": 4.0, "lifetime_ps": null, "percent_of_heat": null}, {"branch": 2, "at": "q = (1/5, 0, 0)", "equivalent_wavevectors": 6, "frequency_cm-1": 19, "speed_km_per_s": 2.4, "lifetime_ps": null, "percent_of_heat": null}, {"branch": 40, "at": "q = (1/5, 0, 3/7)", "equivalent_wavevectors": 12, "frequency_cm-1": 273, "speed_km_per_s": 6.5, "lifetime_ps": null, "percent_of_heat": null}, {"branch": 40, "at": "q = (2/5, 0, 3/7)", "equivalent_wavevectors": 12, "frequency_cm-1": 274, "speed_km_per_s": 6.5, "lifetime_ps": null, "percent_of_heat": null}, {"branch": 40, "at": "q = (1/5, 1/5, 3/7)", "equivalent_wavevectors": 12, "frequency_cm-1": 274, "speed_km_per_s": 6.4, "lifetime_ps": null, "percent_of_heat": null}, {"branch": 41, "at": "q = (1/5, 0, 3/7)", "equivalent_wavevectors": 12, "frequency_cm-1": 274, "speed_km_per_s": 6.5, "lifetime_ps": null, "percent_of_heat": null}, {"branch": 41, "at": "q = (2/5, 0, 3/7)", "equivalent_wavevectors": 12, "frequency_cm-1": 275, "speed_km_per_s": 6.4, "lifetime_ps": null, "percent_of_heat": null}, {"branch": 41, "at": "q = (1/5, 1/5, 3/7)", "equivalent_wavevectors": 12, "frequency_cm-1": 275, "speed_km_per_s": 6.4, "lifetime_ps": null, "percent_of_heat": null}], "heat_capacity_weighted_anharmonic_linewidth_percent_of_frequency": 1.4, "cubic_forces_at_classical_thermal_displacements_percent_of_harmonic": 15, "four_phonon_percent_of_heat_carrying_phonons_scattering": 5, "tunnelling_percent_of_conductivity": 3}, "structure": {"cell": {"a": 9.858, "c": 5.367}, "sites": [["Ba", "6c", 0.3343, 0, 0], ["Pd", "2a", 0, 0, 0.1353], ["Pd", "4b", "1/3", "2/3", 0.3542], ["O", "6c", 0.1528, 0, 0.3833], ["O", "12d", 0.1809, 0.5138, 0.6063]], "relaxed_in": "r²SCAN", "starting_structure": "a guess, made by putting other elements into another crystal's structure, and relaxing or resizing it with learned potentials"}, "ground_state": {"method": "r²SCAN", "program": "dft", "energy_above_hull_meV_per_atom": 0, "magnetic_order": "none"}, "notes_on_the_results": {"notes": ["The isotopes' scattering is by Tamura's formula, with each atom's density of modes from our own sum over 11,111 wavevectors, in place of phono3py's widths. The Boltzmann equation's time includes two further solutions that were made as checks.", "In a piezoelectric crystal single modes' lifetimes are sensitive to the dynamical quadrupoles, which are left out. So the listed modes have no lifetimes or shares of the heat, and only the speed is given for the carriers.", "The conductivity would be 6% higher without four-phonon scattering, and 2% lower in the relaxation-time approximation.", "Our own correction for the longest sound waves, which phono3py's mesh samples poorly, gives 3% of the conductivity.", "The grains' walls are taken to scatter every phonon. The conductivity in grains includes 0.35 W/(m K) of tunnelling, which was calculated again with the walls' scattering added to the modes' widths. The values by axis within one grain include tunnelling.", "Tunnelling isn't calculated again for the mean values without four-phonon scattering and with one isotope of each element, but is held at 0.35 W/(m K).", "By the fitted force constants, the lowest optical mode at Γ is 45 cm⁻¹, moving the atoms mostly along c, with 69% of its kinetic energy on Pd (69% on Pd2) and 29% on O (29% on O2); and the lowest mode of the waves that double the cell, at M, is 37 cm⁻¹, moving the atoms mostly along c, with 44% of its kinetic energy on Pd (38% on Pd2), 38% on Ba and 19% on O (16% on O2). Under 40 cm⁻¹ the fit can be off by tens of cm⁻¹, and can hide a weak instability. A mode can be low because its atoms are heavy, so these shares needn't show which atom is held most loosely.", "A separate calculation of its harmonic spectrum, by frozen waves, found no imaginary mode at its own wavevectors."]}, "run_times": {"this_property": ["Drawing of randomly displaced supercells: 2 s on 4 vCPUs (AMD EPYC).", "r²SCAN single point, 52 runs: from 12 s (90 atoms, 3 k-points) to 76 s (150 atoms, 9 k-points) on 16 vCPUs (AMD EPYC), summing to 30 min.", "r²SCAN DFPT permittivity and Born charges with their ground state (30 atoms, 45 k-points, further k-points of its own for the field's response): 36 s on 16 vCPUs (AMD EPYC).", "phono3py and FourPhonon, phonon Boltzmann transport with three-phonon scattering and randomly sampled four-phonon processes, after a fit of force constants to given forces (30 atoms, 175 three-phonon q-points): 4.7 min on 16 vCPUs (AMD EPYC).", "Together these used 9.3 vCPU-hours."]}}